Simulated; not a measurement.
{"material": "amorphous La₆₅Si₃₅ oxynitride with 12% N", "family": "silicate, aluminate and oxynitride glasses", "design": {"Al": 0, "Mg": 0, "Sr": 0, "La": 65, "Y": 0, "Sc": 0, "Ta": 0, "Ti": 0, "nitrogen": 12}, "nominal_atomic_percent": {"La": 25.19, "Si": 13.56, "O": 53.89, "N": 7.35}, "method": "One small cell of this glass, which a learned potential quenched from the melt. r²SCAN in the DFT code relaxed the atoms without spin, in a cell whose volume the potential had set, and HSE06 was run on the result. A gap lies between a cell's highest filled and lowest empty levels at Γ, so tail and defect states count. The formation energy is from the elements' crystals and O₂ and N₂ molecules, with no correction. The quench is many orders of magnitude faster than any real melt's, and the glass has no hydrogen or pores, so a deposited film may be denser or lighter. This composition may crystallise, unmix or lose nitrogen when it is really melted.", "check_against_measurements": "None of these values has been checked against measurements.", "atoms_in_the_cell": {"La": 20, "N": 6, "O": 43, "Si": 11}, "shows_crystalline_order": false, "formation_energy_ev_per_atom": -3.196, "r2scan_gap_ev": 3.774, "hse06_gap_ev": 4.796, "relaxation": {"converged": true, "steps": 10, "energy_change_ev": -0.154, "largest_force_left_ev_per_angstrom": 0.017}, "structure_from_the_learned_potential": {"cubic_cell_side_angstrom": 10.693, "positions_angstrom": {"La": [[6.487, 5.161, 3.738], [4.456, 8.611, 9.051], [0.95, 2.746, 10.295], [2.727, 2.349, 4.901], [3.293, 9.435, 5.406], [4.713, 1.849, 9.638], [3.528, 4.894, 7.699], [10.383, 0.145, 3.841], [10.218, 4.109, 5.601], [9.048, 6.754, 8.425], [7.302, 9.76, 6.78], [1.459, 9.507, 0.721], [7.895, 8.552, 3.194], [3.827, 5.052, 1.065], [8.437, 0.077, 10.581], [7.659, 3.858, 0.19], [10.265, 6.418, 1.405], [2.288, 6.202, 3.97], [6.328, 1.328, 2.714], [0.118, 0.253, 7.729]], "N": [[6.56, 2.296, 6.573], [8.402, 4.278, 7.412], [5.202, 0.029, 7.824], [5.856, 5.139, 6.475], [1.902, 3.127, 1.903], [0.2, 8.385, 7.456]], "O": [[3.129, 3.757, 9.782], [9.289, 1.538, 6.007], [3.861, 8.944, 0.78], [9.971, 3.468, 1.407], [0.28, 4.94, 3.344], [6.036, 4.023, 1.704], [6.911, 7.508, 7.606], [5.772, 7.309, 1.774], [8.746, 10.08, 8.363], [8.88, 2.319, 9.432], [2.052, 4.432, 5.781], [5.175, 6.501, 10.113], [1.613, 0.386, 5.697], [7.819, 6.372, 10.647], [9.432, 8.988, 5.244], [3.693, 8.298, 3.385], [2.877, 1.138, 0.349], [5.765, 9.724, 2.638], [1.742, 0.404, 2.59], [2.135, 9.32, 9.023], [0.246, 7.636, 9.961], [4.564, 0.795, 5.252], [3.999, 1.764, 2.779], [1.266, 8.15, 4.969], [3.93, 2.422, 7.183], [0.182, 2.973, 7.855], [7.789, 3.035, 4.288], [4.175, 5.125, 3.439], [0.237, 2.468, 3.891], [10.014, 6.434, 5.956], [2.38, 6.788, 8.511], [9.883, 4.722, 9.562], [6.556, 7.446, 5.017], [4.457, 7.533, 6.672], [6.071, 3.742, 8.851], [1.975, 6.341, 1.646], [7.345, 0.418, 4.796], [0.19, 0.492, 10.188], [10.292, 8.661, 2.062], [8.508, 0.149, 2.282], [6.593, 1.526, 0.319], [6.674, 8.739, 10.383], [8.297, 6.361, 2.775]], "Si": [[9.455, 3.517, 8.49], [10.593, 7.957, 5.863], [2.664, 1.594, 1.906], [1.261, 7.945, 8.681], [6.718, 3.905, 7.333], [4.695, 8.617, 2.134], [6.435, 7.214, 0.189], [5.092, 1.338, 6.711], [7.794, 1.872, 5.44], [5.952, 6.841, 6.425], [0.392, 3.475, 2.601]]}}, "structure_relaxed_by_dft": {"cubic_cell_side_angstrom": 10.693, "positions_angstrom": {"La": [[6.483, 5.148, 3.748], [4.468, 8.548, 9.043], [0.91, 2.72, 10.325], [2.708, 2.359, 4.869], [3.27, 9.46, 5.407], [4.681, 1.808, 9.633], [3.463, 4.86, 7.689], [10.288, 0.202, 3.809], [10.196, 4.144, 5.582], [9.049, 6.792, 8.416], [7.265, 9.721, 6.726], [1.46, 9.478, 0.749], [7.932, 8.482, 3.211], [3.797, 5.043, 1.037], [8.403, 0.055, 10.561], [7.621, 3.86, 0.15], [10.243, 6.375, 1.362], [2.316, 6.221, 3.942], [6.354, 1.353, 2.705], [0.061, 0.26, 7.706]], "N": [[6.561, 2.275, 6.62], [8.375, 4.312, 7.462], [5.148, 10.689, 7.776], [5.811, 5.106, 6.485], [1.905, 3.119, 1.928], [0.262, 8.382, 7.458]], "O": [[3.097, 3.711, 9.755], [9.304, 1.577, 6.069], [3.903, 8.938, 0.786], [9.993, 3.515, 1.405], [0.287, 4.969, 3.343], [6.121, 3.917, 1.768], [6.869, 7.491, 7.621], [5.821, 7.304, 1.792], [8.718, 10.008, 8.314], [8.955, 2.345, 9.445], [2.037, 4.423, 5.753], [5.198, 6.488, 10.13], [1.605, 0.418, 5.714], [7.832, 6.367, 10.687], [9.449, 9.034, 5.288], [3.759, 8.297, 3.386], [2.818, 1.121, 0.335], [5.837, 9.732, 2.603], [1.708, 0.413, 2.6], [2.175, 9.313, 9.069], [0.262, 7.669, 9.981], [4.573, 0.813, 5.222], [4.023, 1.724, 2.713], [1.249, 8.169, 4.922], [3.926, 2.434, 7.159], [0.202, 3.051, 7.836], [7.847, 3.101, 4.38], [4.17, 5.116, 3.376], [0.202, 2.502, 3.897], [10.0, 6.472, 5.96], [2.407, 6.787, 8.568], [9.925, 4.776, 9.559], [6.545, 7.412, 5.039], [4.422, 7.486, 6.672], [6.033, 3.723, 8.874], [1.993, 6.342, 1.617], [7.413, 0.467, 4.78], [0.144, 0.434, 10.17], [10.21, 8.619, 2.059], [8.546, 0.239, 2.236], [6.578, 1.521, 0.285], [6.692, 8.728, 10.387], [8.325, 6.343, 2.812]], "Si": [[9.482, 3.564, 8.499], [10.614, 7.985, 5.859], [2.653, 1.576, 1.897], [1.294, 7.955, 8.713], [6.698, 3.902, 7.361], [4.751, 8.628, 2.135], [6.451, 7.21, 0.201], [5.072, 1.334, 6.697], [7.814, 1.899, 5.487], [5.921, 6.807, 6.44], [0.4, 3.506, 2.611]]}}, "run_times": ["a learned potential's quench at 7 K/ps in LAMMPS, 4 melts to a run, 4 runs (400 atoms): 2,593 to 2,724 s each on 4 vCPUs (AMD EPYC).", "a learned potential's quench of 6 small cells in LAMMPS (80 atoms): 205 s on 4 vCPUs (AMD EPYC).", "r²SCAN relaxation, 6 runs (80 atoms): 35 to 136 s each on 16 vCPUs (AMD EPYC, Intel Xeon).", "r²SCAN single point, 6 runs (80 atoms): 7 to 15 s each on 16 vCPUs (AMD EPYC, Intel Xeon).", "HSE06 single point, 6 runs (80 atoms): 22 to 26 s each on 16 vCPUs (AMD EPYC, Intel Xeon)."]}